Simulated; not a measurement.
{"material": "Cmcm SnSe(010) on R-3m LiRhO₂(10-14)", "family": "junctions of semiconductors and insulators", "design": {"substrate": "LiRhO2", "film": "SnSe Cmcm", "fit": 1}, "method": "One abrupt interface between two stoichiometric slabs in vacuum, at 0 K, with the film strained to the substrate. Indices are on the axes of each space group's standard setting. Each crystal was relaxed beforehand in r²SCAN+rVV10 in VASP. The learned potential PET-MAD ranked its faces and endings, and with D3 chose the arrangement, and but for magnetic metals and some other magnets set the film's thinning and inner displacements and each slab's far face, which DFT holds as they are. r²SCAN+rVV10 in our DFT code (PAW, 480 eV, dipole correction) relaxed up to 6 Å on each side of the interface, and the same atoms of each slab alone, for up to three pairs of endings. The values are those of the pair with the highest work of separation less the cost of its two cuts, which is the potential's less what the bare slabs gain in DFT. Band edges are those of the unstrained bulk crystals in HSE06, plus any spin–orbit shift from r²SCAN in VASP, lined up by the atoms' potentials in each slab's middle, and followed to the interface along any field there.", "check_against_measurements": {"summary": "The valence offsets were compared with published measurements on 103 pairs, whatever face was measured, and the conduction offsets on 40, many of them derived from measured gaps. They were 0.91 and 0.93 eV off (root mean square). Half of the valence offsets were within 0.38 eV, but 19 missed by over 1 eV, and the worst by 3.9 eV. Sorted afterwards, those with a face that is said to be made neutral by a partly filled plane, or with a warning of a field, did no better than predicting no change, and those with a gap of over 6 eV were about 1.2 eV off. The work and the dipole are unchecked. About a fifth of the library was added after this comparison: most of its magnets, ordered alloys and semimetals, every crystal of over 24 atoms, and those with Pr, Nd or a noble gas.", "properties": {"valence offset": {"bar": "missed, with a mean error in a change of 0.92 eV, against a bar of 0.35 and 1.76 for predicting no change", "least_change_taken_as_resolved": "0.95 eV"}, "conduction offset": {"bar": "missed, with a mean error in a change of 0.70 eV, against a bar of 0.35 and 1.42 for predicting no change", "least_change_taken_as_resolved": "0.95 eV"}}}, "known_limit": "Our DFT code often warns that a k-mesh, which is shifted off Γ, lacks the crystal's symmetry. For 107 bulk crystals with that warning, the HSE06 gaps were within 0.1 eV of VASP's. Its effect on the slabs is untested.", "warnings": ["Nothing tests how far the two crystals would react in time, or whether this interface could be grown. Other faces, endings or oxygen contents can give very different values."], "substrate": {"formula": "LiRhO2", "space_group": "R-3m", "lattice_lengths_A": [3.034, 3.034, 13.973], "face": "(10-14)", "cells_in_the_ending": 1, "outer_planes_before_relaxing": "LiRhO₂, LiRhO₂ at 2.1 Å", "on_the_relaxed_bare_face": "each element's outermost atom lies at a depth of 0.0 Å for Rh, 0.0 Å for O and 0.1 Å for Li", "hse06_gap_eV": 3.38, "r2scan_rvv10_gap_without_spin_orbit_coupling_eV": 1.85, "spin_orbit_coupling_included": true, "bare_ionisation_energy_eV": 5.53, "bare_electron_affinity_eV": 2.15}, "film": {"formula": "SnSe", "space_group": "Cmcm", "lattice_lengths_A": [4.255, 11.738, 4.228], "face": "(010)", "cells_in_the_ending": 1, "outer_planes_before_relaxing": "SnSe, SnSe at 2.8 Å", "on_the_relaxed_bare_face": "each element's outermost atom lies at a depth of 0.0 Å for Sn and 0.3 Å for Se", "note": "The lattice lengths are the unstrained crystal's, and the bare levels the strained film's.", "hse06_gap_eV": 0.49, "r2scan_rvv10_gap_without_spin_orbit_coupling_eV": 0.32, "spin_orbit_coupling_included": true, "bare_ionisation_energy_eV": 4.38, "bare_electron_affinity_eV": 3.9}, "fit": "2 cells of SnSe(010) on 2 of LiRhO₂(10-14), with [10-1] along [20-2-1], in 35.4 Å² and 104 atoms; the film is strained by +1.2% and −2.9% in the plane and +0.6% along its normal", "values": {"valence_offset_eV": 0.98, "conduction_offset_eV": -1.91, "work_of_separation_J_per_m2": 1.26, "shortest_distance_across_A": 2.3, "interface_dipole_eV": -0.16, "alignment": "straddling (type I), with the lower conduction edge in SnSe and the higher valence edge in SnSe"}, "standard_errors": {}, "definitions": {"valence_offset_eV": "The film's valence edge less the substrate's.", "conduction_offset_eV": "The film's conduction edge less the substrate's.", "work_of_separation_J_per_m2": "The energy to part the interface into two relaxed slabs, with the film still strained.", "shortest_distance_across_A": "The shortest distance between an atom of the substrate and one of the film.", "interface_dipole_eV": "How far joining raises the film's levels against the substrate's, from where a common vacuum level puts them."}, "search": ["the learned potential PET-MAD, with D3's dispersion, relaxed 32 placings, and has a work of separation of 1.33 J/m² for this one", "LiRhO₂ ends, before relaxing and in one cell of its face, in LiRhO₂, LiRhO₂ at 2.1 Å", "SnSe ends, before relaxing and in one cell of its face, in SnSe, SnSe at 2.8 Å"], "other_endings": [], "bonding": "shortest distance across 2.30 Å (Sn–O, the film's atom first); contacts within 1.17 times their covalent radii and 0.7 Å of both atoms' shortest: Sn–O 2.8 per nm² at 2.30 Å, Se–Rh 2.8 per nm² at 2.53 Å, Sn–Rh 2.8 per nm² at 2.54 Å, Sn–Li 2.8 per nm² at 2.69 Å", "structure": {"cell_A": [[0.0, 5.828, 0.0], [-6.069, 0.0, 0.0], [0.0, 0.0, 53.76]], "symbols": "O Li Rh O O Li Rh O O Li Rh O O Li Rh O O Li Rh O O Li Rh O O Li Rh O O Li Rh O O Li Rh O O Li Rh O O Li Rh O O Li Rh O O Li Rh O O Li Rh O O Li Rh O O Li Rh O O Li Rh O O Li Rh O Sn Se Se Sn Sn Se Se Sn Sn Se Se Sn Sn Se Se Sn Sn Se Se Sn Sn Se Se Sn Sn Se Se Sn Sn Se Se Sn", "substrate_atoms": 72, "positions_from_the_learned_potential_A": [[-1.52, 0.59, 6.94], [-0.0, 4.98, 6.94], [-0.0, 1.93, 6.89], [-1.52, 3.36, 6.96], [-0.0, 2.12, 8.87], [-1.53, 0.56, 8.94], [-1.52, 3.5, 9.0], [-6.07, 4.88, 9.06], [-1.52, 3.7, 11.08], [-0.01, 2.2, 11.16], [-6.07, 5.09, 11.1], [-1.52, 0.66, 11.13], [-0.0, 5.28, 13.14], [-1.52, 3.76, 13.19], [-1.52, 0.84, 13.19], [-0.0, 2.24, 13.23], [-1.52, 1.03, 15.24], [-0.0, 5.34, 15.29], [-0.0, 2.42, 15.29], [-1.52, 3.82, 15.33], [-0.0, 2.61, 17.34], [-1.52, 1.09, 17.39], [-1.52, 4.0, 17.39], [0.0, 5.4, 17.43], [-1.52, 4.18, 19.43], [-0.01, 2.66, 19.5], [-6.07, 5.58, 19.48], [-1.51, 1.14, 19.49], [-0.01, 5.76, 21.52], [-1.5, 4.14, 21.58], [-1.52, 1.33, 21.55], [-6.06, 2.71, 21.6], [-1.55, 1.43, 23.57], [-2.74, 5.63, 23.35], [-3.07, 2.8, 23.76], [-1.55, 4.17, 23.62], [-4.56, 0.59, 6.94], [-3.04, 4.98, 6.94], [-3.04, 1.93, 6.89], [-4.56, 3.36, 6.96], [-3.03, 2.12, 8.87], [-4.56, 0.56, 8.94], [-4.55, 3.5, 9.0], [-3.03, 4.88, 9.06], [-4.55, 3.7, 11.08], [-3.05, 2.2, 11.16], [-3.03, 5.09, 11.1], [-4.55, 0.66, 11.13], [-3.03, 5.28, 13.14], [-4.55, 3.76, 13.19], [-4.55, 0.84, 13.19], [-3.03, 2.24, 13.23], [-4.55, 1.03, 15.24], [-3.03, 5.34, 15.29], [-3.03, 2.42, 15.29], [-4.55, 3.82, 15.33], [-3.03, 2.61, 17.34], [-4.55, 1.09, 17.39], [-4.55, 4.0, 17.39], [-3.03, 5.4, 17.43], [-4.55, 4.18, 19.44], [-3.07, 2.65, 19.48], [-3.03, 5.58, 19.47], [-4.55, 1.14, 19.51], [-3.04, 5.75, 21.5], [-4.57, 4.19, 21.63], [-4.56, 1.31, 21.59], [-3.05, 2.71, 21.66], [-4.6, 1.41, 23.62], [-0.06, 5.59, 23.54], [-0.04, 2.81, 23.77], [-4.58, 4.22, 23.8], [-2.12, 3.73, 46.87], [-4.93, 3.76, 46.57], [-1.92, 3.77, 44.15], [-5.21, 3.72, 43.86], [-0.39, 5.34, 40.94], [-0.39, 2.42, 40.66], [-0.39, 5.34, 38.22], [-0.39, 2.42, 37.94], [-1.91, 3.88, 35.03], [-4.94, 3.88, 34.75], [-1.9, 3.88, 32.31], [-4.94, 3.88, 32.03], [-6.0, 5.74, 29.22], [-3.3, 5.63, 28.78], [-0.39, 5.61, 26.49], [-0.54, 2.43, 26.23], [-5.16, 0.81, 46.87], [-1.9, 0.84, 46.57], [-4.96, 0.85, 44.15], [-2.17, 0.8, 43.86], [-3.42, 2.42, 40.94], [-3.42, 5.34, 40.66], [-3.42, 2.43, 38.22], [-3.42, 5.34, 37.94], [-4.94, 0.97, 35.03], [-1.9, 0.97, 34.75], [-4.94, 0.97, 32.31], [-1.9, 0.97, 32.03], [-3.04, 3.02, 29.3], [-0.19, 2.8, 28.81], [-3.21, 2.59, 26.27], [-3.81, 5.31, 25.79]], "relaxed_positions_A": [[-1.52, 0.59, 6.94], [-0.0, 4.98, 6.94], [-0.0, 1.93, 6.89], [-1.52, 3.36, 6.96], [-0.0, 2.12, 8.87], [-1.53, 0.56, 8.94], [-1.52, 3.5, 9.0], [-6.07, 4.88, 9.06], [-1.52, 3.7, 11.08], [-0.01, 2.2, 11.16], [-6.07, 5.09, 11.1], [-1.52, 0.66, 11.13], [0.0, 5.28, 13.14], [-1.52, 3.76, 13.19], [-1.52, 0.84, 13.19], [0.0, 2.24, 13.23], [-1.52, 1.03, 15.24], [0.0, 5.34, 15.29], [0.0, 2.42, 15.29], [-1.52, 3.82, 15.33], [0.0, 2.61, 17.34], [-1.52, 1.09, 17.39], [-1.52, 4.0, 17.39], [0.0, 5.4, 17.43], [-1.52, 4.19, 19.44], [0.01, 2.64, 19.46], [-6.07, 5.58, 19.49], [-1.52, 1.15, 19.51], [-0.02, 5.77, 21.53], [-1.49, 4.14, 21.58], [-1.52, 1.34, 21.58], [-6.06, 2.71, 21.7], [-1.54, 1.43, 23.6], [-2.72, 5.64, 23.36], [-3.07, 2.82, 23.79], [-1.55, 4.18, 23.65], [-4.56, 0.59, 6.94], [-3.04, 4.98, 6.94], [-3.04, 1.93, 6.89], [-4.56, 3.36, 6.96], [-3.03, 2.12, 8.87], [-4.56, 0.56, 8.94], [-4.55, 3.5, 9.0], [-3.03, 4.88, 9.06], [-4.55, 3.7, 11.08], [-3.05, 2.2, 11.16], [-3.03, 5.09, 11.1], [-4.55, 0.66, 11.13], [-3.03, 5.28, 13.14], [-4.55, 3.76, 13.19], [-4.55, 0.84, 13.19], [-3.03, 2.24, 13.23], [-4.55, 1.03, 15.24], [-3.03, 5.34, 15.29], [-3.03, 2.42, 15.29], [-4.55, 3.82, 15.33], [-3.03, 2.61, 17.34], [-4.55, 1.09, 17.39], [-4.55, 4.0, 17.39], [-3.03, 5.4, 17.43], [-4.55, 4.19, 19.44], [-3.05, 2.64, 19.46], [-3.04, 5.58, 19.48], [-4.55, 1.15, 19.54], [-3.04, 5.77, 21.51], [-4.55, 4.18, 21.61], [-4.56, 1.32, 21.63], [-3.06, 2.71, 21.72], [-4.59, 1.41, 23.67], [-0.07, 5.59, 23.56], [-0.04, 2.82, 23.83], [-4.58, 4.23, 23.86], [-2.03, 3.85, 46.92], [-4.84, 3.88, 46.62], [-1.83, 3.89, 44.21], [-5.12, 3.84, 43.92], [-0.3, 5.46, 40.99], [-0.3, 2.55, 40.72], [-0.3, 5.46, 38.27], [-0.3, 2.55, 38.0], [-1.82, 4.0, 35.09], [-4.85, 4.0, 34.81], [-1.81, 4.01, 32.37], [-4.85, 4.0, 32.09], [-6.01, 5.74, 29.26], [-3.31, 5.68, 28.88], [-0.42, 5.6, 26.57], [-0.55, 2.45, 26.29], [-5.07, 0.93, 46.92], [-1.81, 0.97, 46.62], [-4.87, 0.97, 44.21], [-2.08, 0.93, 43.92], [-3.33, 2.54, 40.99], [-3.33, 5.46, 40.72], [-3.33, 2.55, 38.27], [-3.33, 5.46, 38.0], [-4.85, 1.09, 35.09], [-1.81, 1.09, 34.81], [-4.85, 1.09, 32.37], [-1.82, 1.09, 32.09], [-3.12, 3.05, 29.19], [-0.19, 2.78, 28.88], [-3.23, 2.58, 26.31], [-3.87, 5.31, 25.77]], "largest_force_eV_per_A": 0.026}, "run_times": ["structure search with the learned potential PET-MAD and D3 (104 atoms): 141 s on 16 vCPUs (AMD EPYC).", "r²SCAN+rVV10 potentials and edges of a bulk crystal in our DFT code, 2 runs (4 atoms): 6 to 7 s each on 16 vCPUs (AMD EPYC).", "HSE06 band edges of a bulk crystal in our DFT code, 2 runs (4 atoms): 5 to 9 s each on 16 vCPUs (AMD EPYC).", "r²SCAN+rVV10 relaxation of a slab in our DFT code, 3 runs (32 to 104 atoms): 48 to 1,193 s each on 16 vCPUs (AMD EPYC, Intel Xeon).", "r²SCAN+rVV10 single point of a slab in our DFT code, 3 runs (32 to 104 atoms): 21 to 159 s each on 16 vCPUs (AMD EPYC, Intel Xeon)."]}